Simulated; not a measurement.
{"formula": "BaAuSF", "space_group": "Cmme", "property": "Bader charges", "method": {"name": "r²SCAN, with Bader's analysis of the density", "program": "our DFT code", "known_error": "In our tests on over 100 crystals, our DFT code's and VASP's mean charges of an element differed by 0.01 e in the median, and by about 0.3 e at most, in perchlorates, where our DFT code's match a calculation with all the electrons."}, "notes": ["A Bader charge is not an oxidation state: in a salt it's usually smaller, and in an alloy it also counts how the atoms share the space.", "Our own script averages the atoms' charges, and gives any maximum of the density on a bond between two like atoms of a non-metal or metalloid to those atoms.", "The values leave out spin–orbit coupling.", "The remaining notes are on the crystal's structure and ground state.", "In our tests on compounds of Rh, Ir, Pd, Pt or Au with oxygen or a halogen, the gap in r²SCAN was typically 30 to 50% narrower than HSE06's, which may itself be too wide.", "With spin–orbit coupling a gap in r²SCAN is usually too narrow, so it needn't be nearer the real one than the gap without."], "values": {"mean_charges_e": {"Ba": 1.62, "Au": 0.05, "S": -0.81, "F": -0.86}, "mean_basin_volumes_Å3": {"Ba": 24.4, "Au": 23.2, "S": 26.6, "F": 14.9}}, "structure": {"cell": {"a": 6.247, "b": 6.217, "c": 9.185}, "sites": [["Ba", "4g", 0, 0.25, 0.3389], ["Au", "4e", 0.25, 0.25, 0], ["S", "4g", 0, 0.25, 0.8078], ["F", "4b", 0.25, 0, 0.5]], "relaxed_in": "r²SCAN", "starting_structure": "a guess, made by putting other elements into another crystal's structure, and relaxing or resizing it with learned potentials"}, "ground_state": {"method": "r²SCAN", "program": "our DFT code", "energy_above_hull_meV_per_atom": 0, "magnetic_order": "none"}, "run_times": {"this_property": ["Our DFT code, r²SCAN single point with Bader charges (8 atoms, 200 k-points): 11 s on 4 vCPUs (AMD EPYC)."]}}